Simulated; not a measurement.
{"formula": "La2YSi2", "space_group": "P4/mbm", "property": "orbital make-up of the electronic states", "method": {"name": "r²SCAN, with Löwdin's projections of the states", "program": "our DFT code", "known_error": "In our tests on 61 crystals, our DFT code and VASP agreed within 0.05 eV on a centre and 1 point on a share nine times in ten, but another choice of orbitals often changes a share by 10 to 60% of itself, and typically moves a centre by 0.1 eV, or by 0.3 for an early metal's d and 0.7 for a metal's p."}, "notes": ["Our DFT code projects the states on free atoms' orbitals, made orthogonal by Löwdin's method, and our own script averages over energy, so counts and shares are approximate.", "A shell's centre is the mean energy of the middle 80% of its filled states, over all its element's atoms, and its marks are the means around their 10% and 90% points. Its count includes its share of the bonds, so a formally empty shell has one too.", "Energies are from the Fermi level, and states are counted down to −12 eV, or −17 for La 5d, Y 4d and Si 3p. A shell may have gaps between its marks, so its centre is a mean and needn't be a level. Weight in a distant band can pull a mark far out, and the centre too.", "Densities of states are of both spins, and are converged to about 5%, except beside narrow peaks and in dips. Those at the Fermi level are averaged over about 0.1 eV, so beside a steep edge they take in its tail.", "The rest of the states lies in shells that aren't named, such as most elements' outer s, or in no orbital, as between the atoms. Most metals' empty p shells aren't projected on, so their neighbours' counts and shares take in part of that weight.", "The d shells of La and Y are wide enough to take in part of the neighbours' states, so their weight in the filled states and at the Fermi level can be too high.", "The f shell of La is empty in the free atom, so its count is mixed in from other states, and its weight in the filled states and at the Fermi level depends much on the projection."], "caution": "The crystal's structure or ground state is in some doubt; see the notes after the results.", "values": {"filled_shells": {"La 5d": {"electrons_per_atom": 2.2, "centre_eV": -1.77, "lower_mark_eV": -5.8, "upper_mark_eV": -0.4}, "La 4f": {"electrons_per_atom": 0.1, "centre_eV": -1.38, "lower_mark_eV": -4.1, "upper_mark_eV": -0.3}, "Y 4d": {"electrons_per_atom": 1.8, "centre_eV": -1.58, "lower_mark_eV": -5.3, "upper_mark_eV": -0.2}, "Si 3p": {"electrons_per_atom": 3.0, "centre_eV": -2.12, "lower_mark_eV": -4.4, "upper_mark_eV": -0.9}}, "states_at_the_fermi_level_per_eV_per_atom": 0.62, "mean_states_per_eV_per_atom_in_ranges_from_the_fermi_level": {"−1.5 to 0 eV": 0.75, "−0.3 to 0 eV": 0.55, "0 to 0.3 eV": 0.77, "0 to 1.5 eV": 0.84}, "shares_at_the_fermi_level_percent": {"La 5d": 48, "Y 4d": 30, "Si 3p": 11, "La 4f": 4, "the rest": 6}, "states_at_the_fermi_level_per_eV_per_atom_of_its_element": {"La 5d": 0.74, "La 4f": 0.061, "Y 4d": 0.93, "Si 3p": 0.17}}, "structure": {"cell": {"a": 7.717, "c": 4.545}, "sites": [["La", "4g", 0.1766, 0.6766, 0], ["Y", "2b", 0, 0, 0.5], ["Si", "4h", 0.3867, 0.8867, 0.5]], "relaxed_in": "r²SCAN", "starting_structure": "a guess, made by putting other elements into another crystal's structure, and relaxing or resizing it with learned potentials"}, "ground_state": {"method": "r²SCAN", "program": "our DFT code", "energy_above_hull_meV_per_atom": 0, "magnetic_order": "ferromagnetic", "kind_of_order_is_decided_in_this_method": false}, "notes_on_the_results": {"notes": ["Within 1.5 eV of the Fermi level the density of states, per eV and atom and averaged over about 0.1 eV, is highest (1.26) at +0.55 eV. It stays above half of that from +0.03 to +0.93 eV. Within 1.5 eV of the Fermi level it is lowest (0.39) at −0.40 eV.", "The remaining notes are on the crystal's structure and ground state.", "The magnetic order is undecided, since the lowest states are too close to rank with confidence. DFT often gives a metal weak moments that the real one lacks, so this one's may not be real."]}, "run_times": {"this_property": ["Our DFT code, r²SCAN single point with density of states (10 atoms, 200 k-points, 1,215-point k-mesh for the density of states, spin-polarised): 98 s on 16 vCPUs (AMD EPYC)."]}}